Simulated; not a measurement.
{"formula": "Sr3Y4Te8", "space_group": "C2/m", "property": "orbital make-up of the electronic states", "method": {"name": "r²SCAN+rVV10, with Löwdin's projections of the states", "program": "our DFT code", "known_error": "In our tests on 61 crystals, our DFT code and VASP agreed within 0.05 eV on a centre and 1 point on a share nine times in ten, but another choice of orbitals often changes a share by 10 to 60% of itself, and typically moves a centre by 0.1 eV, or by 0.3 for an early metal's d and 0.7 for a metal's p."}, "notes": ["Our DFT code projects the states on free atoms' orbitals, made orthogonal by Löwdin's method, and our own script averages over energy, so counts and shares are approximate.", "A shell's centre is the mean energy of the middle 80% of its filled states, over all its element's atoms, and its marks are the means around their 10% and 90% points. Its count includes its share of the bonds, so a formally empty shell has one too.", "Energies are from the Fermi level, and states are counted down to −17 eV. A shell may have gaps between its marks, so its centre is a mean and needn't be a level. Weight in a distant band can pull a mark far out, and the centre too.", "Densities of states are of both spins, and are converged to about 5%, except beside narrow peaks and in dips. Those at the Fermi level are averaged over about 0.1 eV, so beside a steep edge they take in its tail.", "The rest of the states lies in shells that aren't named, such as most elements' outer s, or in no orbital, as between the atoms. Most metals' empty p shells aren't projected on, so their neighbours' counts and shares take in part of that weight.", "The empty d shell of Sr is projected on for the shares, and not for the counts.", "The d shells of Sr and Y are wide enough to take in part of the neighbours' states, so their weight in the filled states and at the Fermi level can be too high.", "These states are calculated without spin–orbit coupling, which would split Te 5p."], "structure": {"cell": {"a": 12.645, "b": 12.675, "c": 8.872, "beta": 134.29}, "sites": [["Sr", "2a", 0, 0, 0], ["Sr", "4e", 0.25, 0.25, 0], ["Y", "2b", 0, 0.5, 0], ["Y", "2d", 0, 0.5, 0.5], ["Y", "4f", 0.25, 0.25, 0.5], ["Te", "4g", 0, 0.2561, 0], ["Te", "4h", 0, 0.253, 0.5], ["Te", "4i", 0.257, 0, 0.5127], ["Te", "4i", 0.2635, 0, 0.0116]], "relaxed_in": "r²SCAN+rVV10", "starting_structure": "a guess, made by putting other elements into a known structure and scaling its cell"}, "values": {"filled_shells": {"Y 4d": {"electrons_per_atom": 2.0, "centre_eV": null, "lower_mark_eV": null, "upper_mark_eV": -0.3}, "Te 5s": {"electrons_per_atom": 1.7, "centre_eV": -12.08, "lower_mark_eV": -12.6, "upper_mark_eV": -11.7}, "Te 5p": {"electrons_per_atom": 4.9, "centre_eV": -3.69, "lower_mark_eV": -4.9, "upper_mark_eV": -2.6}}, "states_at_the_fermi_level_per_eV_per_atom": 0.3, "mean_states_per_eV_per_atom_in_ranges_from_the_fermi_level": {"−1.5 to 0 eV": 0.089, "−0.3 to 0 eV": 0.25, "0 to 0.3 eV": 0.35, "0 to 1.5 eV": 0.72}, "shares_at_the_fermi_level_percent": {"Y 4d": 71, "Sr 4d": 15, "Te 5p": 8, "the rest": 5}, "states_at_the_fermi_level_per_eV_per_atom_of_its_element": {"Sr 4d": 0.22, "Y 4d": 0.79, "Te 5s": 0.003, "Te 5p": 0.047}}, "ground_state": {"method": "r²SCAN+rVV10", "program": "our DFT code", "energy_above_hull_meV_per_atom": 61, "magnetic_order": "none"}, "notes_on_the_results": {"notes": ["Part of Y 4d lies far down, among the s bands, which pull its lower mark down to −9.2 eV, and can pull its centre too, which comes out at −3.52 eV, so neither is given as a value.", "Within 1.5 eV of the Fermi level the density of states, per eV and atom and averaged over about 0.1 eV, is highest (1.36) at +1.35 eV. Unaveraged, it is under 0.002, as in a gap or a very light band, from about −1.83 to −0.83 eV."]}, "run_times": {"this_property": ["Our DFT code, r²SCAN+rVV10 single point with density of states, 2 runs (15 atoms, 150 k-points, 891-point k-mesh for the density of states): 2.4 to 3.0 min each on 16 vCPUs (Intel Xeon).", "Of these, the runs added for the analysis of the shells (methods run: r²SCAN+rVV10) used 39 vCPU-minutes.", "Of these, the runs added for the analysis of the Fermi level (methods run: r²SCAN+rVV10) used 49 vCPU-minutes.", "A calculation may also rest on runs that weren't added for it."]}}